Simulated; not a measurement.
{"property": "nucleation of a metal on a surface: a small cluster, flat against heaped", "metal": "Al", "atoms": 3, "substrate": "bare tetragonal W₂N(001), of the β-Mo₂N type", "series": ["Al clusters on bare tetragonal W₂N(001), of the β-Mo₂N type, by the number of atoms", "Clusters of 3 atoms on bare tetragonal W₂N(001), of the β-Mo₂N type, by the metal", "Clusters of 3 Al atoms, by the substrate"], "slab": "The slab was cut from the bulk crystal, with 4 atomic layers. The lowest 2 are held at the bulk's places. Its cell has 96 atoms. This ordered crystal is a model of the cubic phase, whose N atoms are disordered. So a structure in which the slab's atoms have moved far can count some of that gain as binding.", "method": "Plane-wave PAW DFT, with a dipole correction, a 3×3 k-mesh and 0.15 eV of Gaussian smearing, from which the energies are extrapolated to none. PBEsol (cutoff 510 eV) chose the structures. r²SCAN+rVV10 (510 eV) and RPBE (510 eV) relaxed those again wherever they give a value, with no wider search. All are on r²SCAN+rVV10's lattice. In the DFT code each final energy had a search for lower electronic states with collinear spins, which doesn't try every magnetic order. There is no spin–orbit, zero-point or thermal term, and no vibrations were calculated. The free atom is in each method's lowest state, which needn't be the real atom's.", "search": "The learned potentials PET-MAD-S v1.6.0 and PET-OMat-S v1.0.0 (with D3) and a third one relaxed 370 random, grown and altered starts, and any that split or came within 4.3 Å of its periodic image was dropped. PBEsol at 450 eV on a 2×2 k-mesh shifted off Γ began to relax 9 of their low structures, and went on with 2, of which 2 had the full settings. A potential also chose some of the relaxations' steps, but every structure here ends on DFT's own forces (at most 0.06 eV/Å, or 0.08 in the other relaxed methods).", "definitions": "A cluster is heaped if an atom sits on top of others, or stands over 1.2 Å above one and clearly further from the slab, so an upright one counts. Any other is called flat, and can be tilted, puckered or even three-dimensional. Either may be a saddle. One under which a bond of the slab has parted counts apart, as reacted. Reactions, alloying and defects weren't searched for. But for their difference, the energies are of the lower of flat and heaped, and a positive binding is a gain.", "known_errors": "This method missed our own marks against measurements. In r²SCAN+rVV10, dimers' binding on metals had a median error of 47% (0.09 eV; always guessing the measured median gives 34%), too strong in 6 of 14, with the right sign in 10 of 11 changes over 0.1 eV. Lone atoms' binding, nearly all on metals, had a median error of 26% (0.53 eV; always guessing the measured median gives 15%), too strong in 21 of 26, with the right sign in 48 of 62 changes over 0.1 eV. Whether the flat cluster of six is the lower gave the observed wetting in 50 of 59 pairs, and wrongly said 'wets' in 9 and 'does not wet' in 0, while guessing that metals alone are wetted gets 50. No nitride, silica or passivated face was among these. A search of twice the effort from another seed, on 25 random pairs of this sort, ended over 0.1 eV lower for 8 of 129 structures and as much higher for 1 (by at most 1.2 eV, or 11% of that one's binding against free atoms). It found 6 forms that the first hadn't, and missed 3. With a denser mesh (and a metal one layer thicker) or a wider sheet, the binding per atom of 12 clusters of four against free atoms moved by at most 0.09 eV (2%). Heaped less flat moved by at most 0.11 eV (10% of its mean size), but for one case whose new search missed the lowest heap, by 2.0 eV.", "doubts": ["Some of these results are doubtful; see the notes after them."], "energies_eV": {"binding per atom, against lone adatoms": {"PBEsol": 0.03, "r²SCAN+rVV10": 0.08, "RPBE": 0.04}, "binding of the last atom, against a lone adatom": {"PBEsol": 0.33, "r²SCAN+rVV10": 0.35, "RPBE": 0.3}, "energy per atom over the bulk metal": {"PBEsol": -0.72, "r²SCAN+rVV10": -0.84, "RPBE": -0.51}, "binding per atom, against free atoms": {"PBEsol": 4.53, "r²SCAN+rVV10": 4.58, "RPBE": 3.67}}, "agreement_on_the_sign": {"binding per atom, against lone adatoms": "too close to tell, as a value is within 0.04 eV of zero"}, "forms_not_found": {"heaped": "The potentials' search gave no heaped structure, so DFT tried none."}, "structures_in_PBEsol": {"surface_cell_ang": [[12.1, 0.0], [0.0, 12.1]], "flat": {"shape": "planar", "raised_atoms": 0, "distances_between_neighbours_ang": [2.91, 2.91], "each_atom's_nearest_in_the_slab_ang": ["N 1.95", "W 2.65, W 2.65, W 2.67, W 2.75", "W 2.65, W 2.65, W 2.67, W 2.75"], "heights_over_the_clean_slab's_highest_atom_but_H_ang": [1.55, 1.35, 1.35], "largest_move_of_a_slab_atom_but_H_ang": 0.39, "bader_charge_e": 2.23, "atoms'_Hirshfeld_moments_muB": [0.0, 0.0, 0.0], "moment_of_the_cell_muB": 0.0, "work_function_eV": 4.1, "binding_within_the_cluster_lifted_off_and_frozen_eV": 3.67, "binding_of_that_frozen_cluster_to_the_slab_eV": 9.93, "distance_to_its_periodic_image_ang": 9.2, "atoms_from_its_middle_ang": ["Al -0.98 0.98 0.13", "Al 1.93 0.95 -0.07", "Al -0.95 -1.93 -0.07"], "nearest_slab_atoms_ang": ["N -1.00 1.00 -1.82", "W 0.62 2.64 -1.62", "W -2.64 -0.62 -1.62", "W 0.45 -3.53 -1.65", "W 3.53 -0.45 -1.65", "W 0.53 -0.53 -1.79", "W -2.48 -3.53 -1.70", "W 3.53 2.48 -1.70", "W -2.50 2.50 -1.77", "W 2.08 1.07 -3.44", "W -1.07 -2.08 -3.44"]}}, "lone_adatom": {"binding_against_the_free_atom_eV": {"PBEsol": 4.51, "r²SCAN+rVV10": 4.51, "RPBE": 3.63}, "in_PBEsol": {"each_atom's_nearest_in_the_slab_ang": ["W 2.65, W 2.65, W 2.69, W 2.69"], "heights_over_the_clean_slab's_highest_atom_but_H_ang": [1.36], "largest_move_of_a_slab_atom_but_H_ang": 0.09, "bader_charge_e": 0.77, "atoms'_Hirshfeld_moments_muB": [0.0], "moment_of_the_cell_muB": 0.0, "work_function_eV": 4.12}}, "free_atom's_unpaired_electrons": {"PBEsol": 1.0, "r²SCAN+rVV10": 1.0, "RPBE": 1.0}, "bulk_metal_cohesive_energy_eV": {"PBEsol": 3.81, "r²SCAN+rVV10": 3.74, "RPBE": 3.16}, "clean_slab_in_PBEsol": {"work_function_eV": 4.0}, "other_runs": "Those of the lone adatom, the clean slab and the other references are in this pair's record of two atoms, and each smaller cluster's in its own.", "notes_on_the_results": {"doubts": ["The program questioned the state or energy of the flat cluster in r²SCAN+rVV10 (unconfirmed_state).", "The clean slab is magnetic in r²SCAN+rVV10, which may be an artefact, and the energies there include whatever of that magnetism the metal quenches."]}, "run_times": ["relaxations with a learned potential, and not DFT, 3 runs (99 atoms): 1 to 19 s each on one shared H100.", "search for a cluster's structures on the learned potential PET-MAD-S v1.6.0 (99 atoms): 654 s on 8 vCPUs (AMD EPYC).", "search for a cluster's structures on the learned potential PET-OMat-S v1.0.0 (99 atoms): 547 s on 8 vCPUs (AMD EPYC).", "PBEsol points of a first look at a cluster, in the DFT code, 4 runs (99 atoms): 77 to 163 s each on 8 vCPUs (AMD EPYC, Intel Xeon).", "PBEsol points of a first look at a cluster (first steps chosen on PET-OMat-S v1.0.0, corrected to them), in the DFT code, 3 runs (99 atoms): 87 to 222 s each on 8 vCPUs (AMD EPYC, Intel Xeon).", "PBEsol points of a first look at a cluster (first steps chosen on PET-MAD-S v1.6.0, corrected to them), in the DFT code, 2 runs (99 atoms): 85 to 172 s each on 8 vCPUs (AMD EPYC, AMD EPYC 9755).", "PBEsol points that relax a cluster (first steps chosen on PET-OMat-S v1.0.0, corrected to them), in the DFT code, 2 runs (99 atoms): 49 to 58 s each on 8 vCPUs (AMD EPYC).", "PBEsol points that relax a cluster, with the search for lower states (first steps chosen on PET-OMat-S v1.0.0, corrected to them), in the DFT code, 2 runs (99 atoms): 338 to 744 s each on 32 vCPUs (AMD EPYC 9755, Intel Xeon).", "r²SCAN+rVV10 points that relax a cluster, with the search for lower states (first steps chosen on PET-OMat-S v1.0.0, corrected to them), in the DFT code (99 atoms): 9,260 s on 32 vCPUs (Intel Xeon).", "RPBE points that relax a cluster, with the search for lower states (first steps chosen on PET-OMat-S v1.0.0, corrected to them), in the DFT code (99 atoms): 481 s on 32 vCPUs (AMD EPYC).", "PBEsol single points of a cluster lifted off its slab, with the search for lower states, in the DFT code (3 atoms): 36 s on 8 vCPUs (AMD EPYC 9755)."]}